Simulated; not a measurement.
{"material": "C2/c LuNbO₄(010) on Cmc2₁ Si₂N₂O(110)", "family": "junctions of semiconductors and insulators", "design": {"substrate": "Si2N2O", "film": "LuNbO4", "fit": 1}, "method": "One abrupt interface between two stoichiometric slabs in vacuum, at 0 K, with the film strained to the substrate. Indices are on the axes of each space group's standard setting. Each crystal was relaxed beforehand in r²SCAN+rVV10 in VASP. The learned potential PET-MAD ranked its faces and endings, and with D3 chose the arrangement, and but for magnetic metals and some other magnets set the film's thinning and inner displacements and each slab's far face, which DFT holds as they are. r²SCAN+rVV10 in our DFT code (PAW, 480 eV, dipole correction) relaxed up to 6 Å on each side of the interface, and the same atoms of each slab alone, for up to three pairs of endings. The values are those of the pair with the highest work of separation less the cost of its two cuts, which is the potential's less what the bare slabs gain in DFT. Band edges are those of the unstrained bulk crystals in HSE06, plus any spin–orbit shift from r²SCAN in VASP, lined up by the atoms' potentials in each slab's middle, and followed to the interface along any field there.", "check_against_measurements": {"summary": "The valence offsets were compared with published measurements on 103 pairs, whatever face was measured, and the conduction offsets on 40, many of them derived from measured gaps. They were 0.91 and 0.93 eV off (root mean square). Half of the valence offsets were within 0.38 eV, but 19 missed by over 1 eV, and the worst by 3.9 eV. Sorted afterwards, those with a face that is said to be made neutral by a partly filled plane, or with a warning of a field, did no better than predicting no change, and those with a gap of over 6 eV were about 1.2 eV off. The work and the dipole are unchecked. About a fifth of the library was added after this comparison: most of its magnets, ordered alloys and semimetals, every crystal of over 24 atoms, and those with Pr, Nd or a noble gas.", "properties": {"valence offset": {"bar": "missed, with a mean error in a change of 0.92 eV, against a bar of 0.35 and 1.76 for predicting no change", "least_change_taken_as_resolved": "0.95 eV"}, "conduction offset": {"bar": "missed, with a mean error in a change of 0.70 eV, against a bar of 0.35 and 1.42 for predicting no change", "least_change_taken_as_resolved": "0.95 eV"}}}, "known_limit": "Where our DFT code holds a lanthanide's 4f shell in the core, it uses pslibrary's PAW files with an added f projector. That projector was set by agreement with VASP, so a repeat in VASP isn't wholly independent.", "warnings": ["The 4f electrons of Lu are held in the core, as for a trivalent atom, by pslibrary's PAW files with an added f projector that was set by agreement with VASP.", "Nothing tests how far the two crystals would react in time, or whether this interface could be grown. Other faces, endings or oxygen contents can give very different values."], "substrate": {"formula": "Si2N2O", "space_group": "Cmc2_1", "lattice_lengths_A": [8.874, 5.489, 4.849], "face": "(110)", "cells_in_the_ending": 1, "outer_planes_before_relaxing": "SiN, O at 0.6 Å, N at 1.2 Å, Si₂ at 1.6 Å", "on_the_relaxed_bare_face": "each element's outermost atom lies at a depth of 0.0 Å for N, 0.4 Å for Si and 0.5 Å for O", "hse06_gap_eV": 6.65, "r2scan_rvv10_gap_without_spin_orbit_coupling_eV": 5.54, "spin_orbit_coupling_included": false, "bare_ionisation_energy_eV": 7.83, "bare_electron_affinity_eV": 1.18}, "film": {"formula": "LuNbO4", "space_group": "C2/c", "lattice_lengths_A": [6.954, 10.71, 5.019], "face": "(010)", "cells_in_the_ending": 1, "outer_planes_before_relaxing": "O₂, LuNb at 1.0 Å, O₂ at 1.9 Å, O₂ at 2.6 Å", "on_the_relaxed_bare_face": "each element's outermost atom lies at a depth of 0.0 Å for O, 1.0 Å for Lu and 1.0 Å for Nb", "note": "The lattice lengths are the unstrained crystal's, and the bare levels the strained film's.", "hse06_gap_eV": 5.2, "r2scan_rvv10_gap_without_spin_orbit_coupling_eV": 4.1, "spin_orbit_coupling_included": true, "bare_ionisation_energy_eV": 8.55, "bare_electron_affinity_eV": 3.35}, "fit": "1 cell of LuNbO₄(010) on 1 of Si₂N₂O(110), with [001] along [001], in 25.3 Å² and 88 atoms; the film is strained by +3.0% and −5.0% in the plane and +1.1% along its normal", "values": {"valence_offset_eV": -1.93, "conduction_offset_eV": -3.38, "work_of_separation_J_per_m2": 2.35, "shortest_distance_across_A": 1.69, "interface_dipole_eV": -1.21, "alignment": "staggered (type II), with the lower conduction edge in LuNbO₄ and the higher valence edge in Si₂N₂O"}, "standard_errors": {}, "definitions": {"valence_offset_eV": "The film's valence edge less the substrate's.", "conduction_offset_eV": "The film's conduction edge less the substrate's.", "work_of_separation_J_per_m2": "The energy to part the interface into two relaxed slabs, with the film still strained.", "shortest_distance_across_A": "The shortest distance between an atom of the substrate and one of the film.", "interface_dipole_eV": "How far joining raises the film's levels against the substrate's, from where a common vacuum level puts them."}, "search": ["the learned potential PET-MAD, with D3's dispersion, relaxed 32 placings, and has a work of separation of 2.39 J/m² for this one", "Si₂N₂O ends, before relaxing and in one cell of its face, in SiN, O at 0.6 Å, N at 1.2 Å, Si₂ at 1.6 Å", "LuNbO₄ ends, before relaxing and in one cell of its face, in O₂, LuNb at 1.0 Å, O₂ at 1.9 Å, O₂ at 2.6 Å"], "other_endings": [], "bonding": "shortest distance across 1.69 Å (O–Si, the film's atom first); contacts within 1.17 times their covalent radii and 0.7 Å of both atoms' shortest: O–Si 4.0 per nm² at 1.69 Å, Lu–N 4.0 per nm² at 2.25 Å", "structure": {"cell_A": [[4.849, 0.0, 0.0], [0.0, 5.217, 0.0], [0.0, 0.0, 53.76]], "symbols": "N Si O N Si Si N O Si N N Si O N Si Si N O Si N N Si O N Si Si N O Si N N Si O N Si Si N O Si N O O Lu Nb O O O O Nb Lu O O O O Lu Nb O O O O Nb Lu O O O O Lu Nb O O O O Nb Lu O O O O Lu Nb O O O O Nb Lu O O", "substrate_atoms": 40, "positions_from_the_learned_potential_A": [[0.73, 2.26, 7.15], [2.23, 2.62, 7.56], [2.81, 4.1, 7.67], [3.18, 1.46, 8.3], [0.03, 1.68, 8.55], [2.43, 0.01, 8.83], [0.75, 0.19, 9.11], [0.22, 2.77, 9.78], [4.85, 4.31, 10.23], [3.17, 4.71, 10.29], [0.75, 4.51, 11.77], [2.42, 4.88, 11.83], [2.68, 1.17, 12.36], [3.17, 3.77, 12.92], [4.85, 4.01, 13.24], [2.42, 2.33, 13.48], [0.75, 2.56, 13.79], [0.25, 5.16, 14.35], [4.85, 1.45, 14.89], [3.17, 1.84, 14.95], [0.75, 1.61, 16.43], [2.42, 1.99, 16.5], [2.68, 3.5, 17.03], [3.17, 0.89, 17.59], [4.85, 1.12, 17.91], [2.42, 4.66, 18.15], [0.75, 4.89, 18.46], [0.25, 2.27, 19.02], [4.85, 3.78, 19.56], [3.18, 4.17, 19.62], [0.76, 3.92, 21.09], [2.43, 4.3, 21.17], [2.7, 0.57, 21.75], [3.18, 3.16, 22.22], [0.0, 3.37, 22.55], [2.46, 1.74, 22.87], [0.77, 1.94, 23.1], [0.24, 4.51, 23.68], [4.79, 0.83, 24.11], [3.22, 1.35, 24.32], [2.34, 0.98, 46.61], [0.16, 3.21, 46.61], [3.68, 4.71, 45.64], [1.25, 2.1, 45.64], [0.17, 0.85, 44.7], [2.34, 3.35, 44.71], [4.71, 3.43, 43.92], [2.65, 0.77, 43.92], [3.68, 2.1, 43.07], [1.25, 4.71, 42.87], [2.45, 3.0, 41.99], [0.06, 1.2, 41.99], [0.07, 3.82, 41.15], [2.44, 0.39, 41.16], [1.25, 2.1, 40.23], [3.68, 4.71, 40.09], [2.65, 3.43, 39.17], [4.71, 0.77, 39.17], [2.29, 0.77, 38.5], [0.23, 3.43, 38.5], [1.25, 4.71, 37.58], [3.68, 2.1, 37.44], [0.02, 0.39, 36.52], [2.49, 3.82, 36.52], [2.49, 1.21, 35.74], [0.02, 3.0, 35.74], [3.68, 4.71, 34.82], [1.25, 2.1, 34.68], [0.23, 0.82, 33.76], [2.29, 3.38, 33.76], [4.71, 3.38, 33.09], [2.65, 0.82, 33.09], [3.68, 2.1, 32.17], [1.25, 4.71, 32.03], [2.44, 3.0, 31.11], [0.07, 1.21, 31.11], [0.04, 3.8, 30.24], [2.48, 0.42, 30.32], [1.27, 2.1, 29.42], [3.68, 4.75, 29.2], [2.46, 3.56, 28.32], [4.83, 0.75, 28.34], [2.43, 0.86, 27.68], [0.03, 3.5, 27.46], [1.3, 4.76, 26.85], [3.5, 2.19, 26.41], [0.46, 0.89, 25.7], [2.3, 3.82, 25.71]], "relaxed_positions_A": [[0.73, 2.26, 7.15], [2.23, 2.62, 7.56], [2.81, 4.1, 7.67], [3.18, 1.46, 8.3], [0.03, 1.68, 8.55], [2.43, 0.01, 8.83], [0.75, 0.19, 9.11], [0.22, 2.77, 9.78], [4.85, 4.31, 10.23], [3.17, 4.71, 10.29], [0.75, 4.51, 11.77], [2.42, 4.88, 11.83], [2.68, 1.17, 12.36], [3.17, 3.77, 12.92], [4.85, 4.01, 13.24], [2.42, 2.33, 13.48], [0.75, 2.56, 13.79], [0.25, 5.16, 14.35], [4.85, 1.45, 14.89], [3.17, 1.84, 14.95], [0.75, 1.61, 16.43], [2.42, 1.99, 16.5], [2.68, 3.5, 17.03], [3.17, 0.89, 17.59], [4.85, 1.12, 17.91], [2.42, 4.66, 18.15], [0.75, 4.89, 18.46], [0.25, 2.27, 19.02], [4.85, 3.78, 19.56], [3.17, 4.17, 19.62], [0.75, 3.92, 21.1], [2.43, 4.29, 21.18], [2.71, 0.55, 21.77], [3.17, 3.16, 22.23], [-0.01, 3.36, 22.54], [2.45, 1.73, 22.88], [0.75, 1.92, 23.1], [0.24, 4.48, 23.71], [4.77, 0.81, 24.09], [3.21, 1.34, 24.35], [2.35, 0.99, 46.52], [0.17, 3.22, 46.51], [3.69, 4.72, 45.54], [1.26, 2.11, 45.54], [0.18, 0.86, 44.61], [2.35, 3.36, 44.61], [4.72, 3.44, 43.82], [2.66, 0.78, 43.82], [3.69, 2.11, 42.97], [1.26, 4.72, 42.77], [2.46, 3.01, 41.89], [0.07, 1.21, 41.89], [0.08, 3.83, 41.05], [2.45, 0.4, 41.06], [1.27, 2.11, 40.14], [3.69, 4.72, 39.99], [2.66, 3.44, 39.08], [4.72, 0.78, 39.08], [2.3, 0.78, 38.4], [0.24, 3.44, 38.4], [1.26, 4.72, 37.49], [3.69, 2.11, 37.35], [0.03, 0.4, 36.42], [2.5, 3.83, 36.42], [2.5, 1.22, 35.64], [0.03, 3.01, 35.64], [3.69, 4.72, 34.72], [1.26, 2.11, 34.58], [0.24, 0.83, 33.66], [2.3, 3.39, 33.66], [4.72, 3.39, 32.99], [2.66, 0.83, 32.99], [3.69, 2.11, 32.07], [1.27, 4.72, 31.93], [2.45, 3.01, 31.01], [0.08, 1.22, 31.01], [0.07, 3.81, 30.19], [2.47, 0.44, 30.27], [1.28, 2.11, 29.32], [3.7, 4.77, 29.17], [2.55, 3.54, 28.27], [4.79, 0.78, 28.29], [2.4, 0.87, 27.65], [0.12, 3.46, 27.43], [1.36, 4.74, 26.77], [3.56, 2.16, 26.42], [0.46, 0.88, 25.69], [2.42, 3.82, 25.67]], "largest_force_eV_per_A": 0.059}, "run_times": ["structure search with the learned potential PET-MAD and D3 (88 atoms): 162 s on 16 vCPUs (Intel Xeon).", "r²SCAN+rVV10 potentials and edges of a bulk crystal in our DFT code (10 atoms): 12 s on 16 vCPUs (AMD EPYC).", "HSE06 band edges of a bulk crystal in our DFT code (10 atoms): 7 s on 16 vCPUs (AMD EPYC).", "r²SCAN+rVV10 potentials and edges of a bulk crystal in our DFT code (12 atoms): 8 s on 16 vCPUs (AMD EPYC).", "HSE06 band edges of a bulk crystal in our DFT code (12 atoms): 42 s on 16 vCPUs (AMD EPYC).", "r²SCAN+rVV10 relaxation of a slab in our DFT code, 2 runs (48 to 88 atoms): 173 to 1,252 s each on 16 vCPUs (Intel Xeon).", "r²SCAN+rVV10 single point of a slab in our DFT code, 2 runs (48 to 88 atoms): 84 to 287 s each on 16 vCPUs (Intel Xeon).", "r²SCAN+rVV10 relaxation of a slab in our DFT code (40 atoms): 29 s on 16 vCPUs (AMD EPYC).", "r²SCAN+rVV10 single point of a slab in our DFT code (40 atoms): 11 s on 16 vCPUs (AMD EPYC)."]}